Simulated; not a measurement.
{"property": "how strain changes a point defect's energies", "host": "diamond", "formula": "C", "defect": "Mg on a site of C paired with an interstitial C", "symbol": "Mg_C–C_i", "method": "Plane-wave PAW DFT, in a supercell of 256 sites with one k-point away from Γ, Gaussian smearing of 0.01 eV and no symmetry, at 0 K and without vibrations, dispersion or spin–orbit coupling. Each charge starts from its own lowest site, structure and spin, which a search of many sites, rebonded shapes and random moves had found in r²SCAN and HSE06, without strain and with an older build. HSE06 relaxed the atoms to 0.005 eV/Å without strain, and to 0.01 at each strain of the series. DD-r²SCAN and r²SCAN each moved the atoms again, without strain. Each method has its own lattice and elastic constants, and its cutoff's middle is 390 eV in HSE06, 450 eV in DD-r²SCAN and 450 eV in r²SCAN. DD-r²SCAN is a dielectric-dependent global hybrid on r²SCAN, whose 17.3% of exact exchange is the inverse of r²SCAN's optical permittivity. G₀W₀ gives only the slope of the host's gap, on r²SCAN's orbitals and lattice and among 6×6×6 k-points. Each relaxed cell was searched for lower electronic states, with an open shell's net spin held. A strained one starts from the unstrained structure and magnetic order, so another form may come lower under strain. Dipoles come from the stress less the perfect supercell's, averaged over the defect's own symmetry. Charged formation energies have Kumagai and Oba's correction, with r²SCAN's static permittivity and its slope in the strain. Their dipoles take the band edge's own slope, in place of the program's estimated offset.", "known_error": "Against measurements, and as a share of their mean size, HSE06 missed the volumes of 12 dopants in Si, Ge, GaAs and diamond by 20% on average, the pressure shifts of 16 levels in Si, Ge, GaAs and InP by 19%, and the traceless dipoles of 6 defects in Si and diamond by 26%, with every clear sign right. Most of those levels' shifts are largely the band's own. No other host was checked, and so no oxide or nitride.", "definitions": "Strain and stress are positive in tension. The conventional cell's a lies along x and its b in the plane of x and y, and tensors are listed as xx, yy, zz, yz, xz and xy. The elastic dipole is minus the formation energy's slope in the strain, with the atoms' chemical potentials fixed. The relaxation volume is that energy's slope in the pressure, where 1 Å³ is 6.24 meV/GPa. It's the crystal's change of volume at a fixed number of sites. An atom's listed neighbours are only its nearest, and may leave out bonds that are over about a tenth longer. A charged defect's values depend on where its electrons go, and have the Fermi level tied to the valence band's top unless they name the conduction band. Where a strain splits either edge, dipoles and slopes take its mean, while the series takes the highest valence state and the lowest conduction one. Under biaxial strain the crystal is a film on the named plane with a free face, and under uniaxial stress a bar along the named direction with free sides, both by linear elasticity. Slopes are for the printed orientation under each equivalent plane or direction. The series takes at each sign the one that lowers the energy most, as if the defect could turn. Each charge is oriented and turned by itself, so the difference of two charges' printed slopes needn't be a level's.", "notes": ["By the search it can also take the charge +1 and +2, at which it wasn't strained."], "host_crystal": {"space_group": "Fd-3m", "a_b_c_Å": {"HSE06": [3.545, 3.545, 3.545], "DD-r²SCAN": [3.546, 3.546, 3.546], "r²SCAN": [3.56, 3.56, 3.56]}, "volume_per_atom_Å3": {"HSE06": 5.57, "DD-r²SCAN": 5.57, "r²SCAN": 5.64}, "bulk_modulus_GPa": {"HSE06": 471, "DD-r²SCAN": 471, "r²SCAN": 451}, "elastic_constants_in_HSE06_GPa": {"C11": 1138, "C12": 137, "C44": 609}, "band_gap_eV": {"HSE06": 5.33, "DD-r²SCAN": 5.62, "r²SCAN": 4.36}, "gap_under_pressure_meV_per_GPa": {"HSE06": 5.3, "DD-r²SCAN": 5.4, "r²SCAN": 5.1, "G₀W₀": 6.2}, "dipole_to_add_per_unit_charge_for_the_conduction_band_in_HSE06_eV": [2.5, 2.5, 2.5, 0.0, 0.0, 0.0]}, "states": [{"charge": -1, "net_spin_μB": 1, "structure_in_HSE06": {"point_group_within_0.04_Å": "m", "in_words": "One Mg has 4 C at 1.88 to 1.94 Å and 3 C at 2.28 to 2.35 Å, and lies 0.33 Å from a site of C, which in the perfect crystal has 4 neighbours at a mean 1.53 Å. One C lies between the sites, with 4 C at 1.51 to 1.60 Å and 1 Mg at 1.94 Å. One C has 3 C at 1.33 to 1.41 Å, and lies 0.67 Å from a site of C, which in the perfect crystal has 4 neighbours at a mean 1.53 Å. A site of C, which in the perfect crystal has 4 neighbours at a mean 1.53 Å, is empty, with 1 Mg at 1.20 Å and 3 C at 1.60 to 1.73 Å from its middle. In all, the count of empty sites is 1, and that of guests and atoms off their own sites 4. The host's other largest moves are C by 0.30 Å. The largest moments, in μB, are 0.47 on C.", "nearest_atoms_Å": ["C 0.15 -0.15 -0.39", "C -1.19 1.19 0.57", "C -0.90 0.90 -0.70", "Mg 1.32 -1.32 0.61", "C -2.11 2.11 0.99", "C -0.26 0.26 1.10", "C -0.34 -1.48 -1.04", "C 1.48 0.34 -1.04", "C 2.51 -2.50 -0.22", "C 0.49 -2.51 1.82", "C 2.51 -0.49 1.82"]}, "Bader_charges_and_volumes_in_HSE06": "Mg +1.62 e and 3.9 Å³; C -0.30 e and 5.9 Å³; C -0.11 e and 5.4 Å³", "elastic_dipole_eV": {"HSE06": [40.1, 40.1, 88.9, 5.7, -5.7, 5.9], "DD-r²SCAN": [40.0, 40.0, 90.5, 5.8, -5.8, 6.0], "r²SCAN": [39.0, 39.0, 88.6, 5.7, -5.7, 6.0]}, "relaxation_volume_Å3": {"HSE06": 19.2, "DD-r²SCAN": 19.3, "r²SCAN": 19.7}, "relaxation_volume_with_the_Fermi_level_at_the_conduction_band_Å3": {"HSE06": 18.3, "DD-r²SCAN": 18.5, "r²SCAN": 18.9}, "slopes_of_the_formation_energy": {"meV_per_%_of_biaxial_strain": {"(0 0 1)": {"HSE06": -588, "DD-r²SCAN": -600, "r²SCAN": -590}, "(0 1 0), (1 0 0)": {"HSE06": -1194, "DD-r²SCAN": -1216, "r²SCAN": -1192}}, "meV_per_%_of_strain_under_uniaxial_stress": {"[1 1 0]": {"HSE06": -351, "DD-r²SCAN": -358, "r²SCAN": -352}, "[1 -1 0]": {"HSE06": -232, "DD-r²SCAN": -237, "r²SCAN": -231}, "[1 0 -1], [0 1 1]": {"HSE06": -649, "DD-r²SCAN": -661, "r²SCAN": -646}, "[1 0 1], [0 1 -1]": {"HSE06": -534, "DD-r²SCAN": -543, "r²SCAN": -531}}}}, {"charge": -2, "net_spin_μB": 0, "structure_in_HSE06": {"point_group_within_0.04_Å": "m", "in_words": "One Mg has 4 C at 1.89 to 1.93 Å and 3 C at 2.27 to 2.34 Å, and lies 0.35 Å from a site of C, which in the perfect crystal has 4 neighbours at a mean 1.53 Å. One C lies between the sites, with 4 C at 1.51 to 1.60 Å and 1 Mg at 1.93 Å. One C has 3 C at 1.33 to 1.39 Å, and lies 0.67 Å from a site of C, which in the perfect crystal has 4 neighbours at a mean 1.53 Å. A site of C, which in the perfect crystal has 4 neighbours at a mean 1.53 Å, is empty, with 1 Mg at 1.18 Å and 3 C at 1.60 to 1.74 Å from its middle. In all, the count of empty sites is 1, and that of guests and atoms off their own sites 4. The host's other largest moves are C by 0.30 Å.", "nearest_atoms_Å": ["C 0.14 -0.14 -0.40", "C -1.18 1.18 0.57", "C -0.90 0.90 -0.70", "Mg 1.30 -1.30 0.62", "C -2.10 2.10 0.99", "C -0.27 0.27 1.09", "C -0.34 -1.48 -1.04", "C 1.48 0.34 -1.04", "C 2.50 -2.50 -0.21", "C 0.50 -2.52 1.82", "C 2.52 -0.50 1.82"]}, "Bader_charges_and_volumes_in_HSE06": "Mg +1.63 e and 3.9 Å³; C -0.32 e and 5.9 Å³; C -0.11 e and 5.5 Å³", "elastic_dipole_eV": {"HSE06": [38.3, 38.3, 95.2, 5.5, -5.5, 5.1], "DD-r²SCAN": [38.2, 38.2, 97.0, 5.7, -5.7, 5.3], "r²SCAN": [37.2, 37.2, 95.1, 5.5, -5.5, 5.3]}, "relaxation_volume_Å3": {"HSE06": 19.5, "DD-r²SCAN": 19.7, "r²SCAN": 20.1}, "relaxation_volume_with_the_Fermi_level_at_the_conduction_band_Å3": {"HSE06": 17.8, "DD-r²SCAN": 17.9, "r²SCAN": 18.4}, "slopes_of_the_formation_energy": {"meV_per_%_of_biaxial_strain": {"(0 0 1)": {"HSE06": -537, "DD-r²SCAN": -549, "r²SCAN": -539}, "(0 1 0), (1 0 0)": {"HSE06": -1243, "DD-r²SCAN": -1267, "r²SCAN": -1243}}, "meV_per_%_of_strain_under_uniaxial_stress": {"[1 1 0]": {"HSE06": -317, "DD-r²SCAN": -326, "r²SCAN": -319}, "[1 -1 0]": {"HSE06": -214, "DD-r²SCAN": -218, "r²SCAN": -212}, "[1 0 -1], [0 1 1]": {"HSE06": -671, "DD-r²SCAN": -684, "r²SCAN": -669}, "[1 0 1], [0 1 -1]": {"HSE06": -559, "DD-r²SCAN": -570, "r²SCAN": -557}}}}], "levels": [{"transition": "(-1/-2)", "above_the_valence_band_eV": {"HSE06": 4.45, "DD-r²SCAN": 4.68, "r²SCAN": 3.92}, "growth_of_its_distance_from_the_valence_band_meV_per_GPa": {"HSE06": 2, "DD-r²SCAN": 2, "r²SCAN": 2}, "growth_of_its_distance_from_the_conduction_band_meV_per_GPa": {"HSE06": 3, "DD-r²SCAN": 3, "r²SCAN": 3}}], "agreement_of_the_methods": "Each of the defect's volumes and slopes has 3 methods. Of the 16 that aren't close to zero, they agree on every sign, and their range is a median 2% of the largest size.", "series_in_HSE06": {"hydrostatic_pressure": {"volume_change_%": [-1.5, 0.0, 1.5], "pressure_GPa": [7.27, 0.0, -6.85], "band_gap_eV": [5.365, 5.327, 5.29], "charge_-1": {"change_in_formation_energy_meV": [855, 0, -839], "mean_distance_from_Mg_to_its_4_nearest_C_Å": [1.887, 1.897, 1.907], "mean_distance_from_C_to_its_4_nearest_C_Å": [1.549, 1.557, 1.565], "mean_distance_from_C_to_its_3_nearest_C_Å": [1.368, 1.372, 1.377]}, "charge_-2": {"change_in_formation_energy_meV": [870, 0, -854], "mean_distance_from_Mg_to_its_4_nearest_C_Å": [1.89, 1.9, 1.91], "mean_distance_from_C_to_its_4_nearest_C_Å": [1.551, 1.559, 1.567], "mean_distance_from_C_to_its_3_nearest_C_Å": [1.359, 1.363, 1.367]}, "(-1/-2)_above_the_valence_band_eV": [4.461, 4.446, 4.432]}, "biaxial_strain_on_(0 0 1)_unless_another_is_named": {"strain_%": [-2.0, -1.0, 0.0, 1.0, 2.0], "stress_GPa": [-26.75, -12.89, 0.0, 11.97, 23.08], "volume_change_per_unit_strain": 1.76, "band_gap_eV": [5.068, 5.2, 5.327, 4.951, 4.59], "rise_of_the_valence_top_beyond_its_mean_slope_meV": [146, 69, 0, 130, 254], "what_spin–orbit_coupling_would_add_to_that_rise_meV": [0, 0, 0, -5, -5], "charge_-1": {"plane": ["(0 0 1)", "(0 0 1)", null, "(0 1 0)", "(0 1 0)"], "change_in_formation_energy_meV": [1027, 518, 0, -1320, -2626], "mean_distance_from_Mg_to_its_4_nearest_C_Å": [1.873, 1.884, 1.897, 1.908, 1.92], "mean_distance_from_C_to_its_4_nearest_C_Å": [1.54, 1.549, 1.557, 1.567, 1.577], "mean_distance_from_C_to_its_3_nearest_C_Å": [1.361, 1.367, 1.372, 1.377, 1.383]}, "charge_-2": {"plane": ["(0 0 1)", "(0 0 1)", null, "(0 1 0)", "(0 1 0)"], "change_in_formation_energy_meV": [781, 399, 0, -1500, -2980], "mean_distance_from_Mg_to_its_4_nearest_C_Å": [1.876, 1.888, 1.9, 1.912, 1.923], "mean_distance_from_C_to_its_4_nearest_C_Å": [1.541, 1.55, 1.559, 1.568, 1.578], "mean_distance_from_C_to_its_3_nearest_C_Å": [1.353, 1.358, 1.363, 1.368, 1.372]}, "(-1/-2)_above_the_valence_band_eV": [4.201, 4.327, 4.446, 4.267, 4.092]}, "uniaxial_stress_along_[1 1 0]_unless_another_is_named": {"strain_%": [-1.0, 0.0, 1.0], "stress_GPa": [-12.67, 0.0, 11.93], "volume_change_per_unit_strain": 0.87, "band_gap_eV": [5.246, 5.327, 5.129], "rise_of_the_valence_top_beyond_its_mean_slope_meV": [52, 0, 63], "what_spin–orbit_coupling_would_add_to_that_rise_meV": [-4, 0, -4], "charge_-1": {"direction": ["[1 -1 0]", null, "[1 0 -1]"], "change_in_formation_energy_meV": [177, 0, -713], "mean_distance_from_Mg_to_its_4_nearest_C_Å": [1.889, 1.897, 1.901], "mean_distance_from_C_to_its_4_nearest_C_Å": [1.554, 1.557, 1.564], "mean_distance_from_C_to_its_3_nearest_C_Å": [1.367, 1.372, 1.375]}, "charge_-2": {"direction": ["[1 -1 0]", null, "[1 0 -1]"], "change_in_formation_energy_meV": [108, 0, -799], "mean_distance_from_Mg_to_its_4_nearest_C_Å": [1.893, 1.9, 1.904], "mean_distance_from_C_to_its_4_nearest_C_Å": [1.555, 1.559, 1.565], "mean_distance_from_C_to_its_3_nearest_C_Å": [1.359, 1.363, 1.366]}, "(-1/-2)_above_the_valence_band_eV": [4.377, 4.446, 4.36]}}, "run_times": ["HSE06 relaxation and search for lower states of the perfect supercell, in the DFT code (256 atoms): 571 s on 8 vCPUs (AMD EPYC).", "HSE06 relaxation and search for lower states, in the DFT code, 2 runs (257 atoms): 23 to 24 s each on one H100.", "HSE06 relaxations and searches for lower states under strain of the perfect supercell, in the DFT code, 3 runs (256 atoms): 35 to 52 s each on one H200.", "HSE06 relaxations and searches for lower states under strain of the perfect supercell, in the DFT code, 2 runs (256 atoms): 32 to 60 s each on one H100.", "HSE06 relaxations and searches for lower states under strain, in the DFT code, 2 runs (257 atoms): 123 to 144 s each on one H100.", "DD-r²SCAN relaxation and search for lower states of the perfect supercell, in the DFT code (256 atoms): 37 s on one H200.", "DD-r²SCAN relaxation and search for lower states, in the DFT code, 2 runs (257 atoms): 31 to 32 s each on one H100.", "r²SCAN relaxation and search for lower states of the perfect supercell, in the DFT code (256 atoms): 114 s on 8 vCPUs (AMD EPYC).", "r²SCAN relaxation and search for lower states, in the DFT code, 2 runs (257 atoms): 108 to 187 s each on 8 vCPUs (AMD EPYC 9755)."]}